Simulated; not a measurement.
{"formula": "Sc7Ag2Te2", "space_group": "Imm2", "property": "Bader charges", "method": {"name": "r²SCAN, with Bader's analysis of the density", "program": "our DFT code", "known_error": "In our tests on over 100 crystals, our DFT code's and VASP's mean charges of an element differed by 0.01 e in the median, and by about 0.3 e at most, in perchlorates, where our DFT code's match a calculation with all the electrons."}, "notes": ["Sites are numbered by element in the order of the structure's list, and are given only where an element's atoms differ by 0.05 e or more.", "A Bader charge is not an oxidation state: in a salt it's usually smaller, and in an alloy it also counts how the atoms share the space.", "Our own script averages the atoms' charges, and gives any maximum of the density on a bond between two like atoms of a non-metal or metalloid to those atoms.", "Electrons between the atoms, as in an electride, count as an atom's unless the density has a maximum there.", "The values leave out spin–orbit coupling."], "caution": "The crystal's structure or ground state is in some doubt; see the notes after the results.", "values": {"mean_charges_e": {"Sc": 1.3, "Ag": -2.77, "Te": -1.77}, "charges_of_unlike_sites_e": {"Sc1": 1.14, "Sc2": 1.34, "Sc3": 1.3, "Sc4": 1.34, "Te1": -1.71, "Te2": -1.83}, "mean_basin_volumes_Å3": {"Sc": 14.9, "Ag": 38.2, "Te": 38.1}}, "structure": {"cell": {"a": 3.893, "b": 14.423, "c": 9.145}, "sites": [["Sc", "2a", 0, 0, 0], ["Sc", "4d", 0, 0.1245, 0.4124], ["Sc", "4d", 0, 0.3147, 0.6291], ["Sc", "4d", 0, 0.3581, 0.2586], ["Ag", "4d", 0, 0.2341, 0.9336], ["Te", "2a", 0, 0, 0.6658], ["Te", "2b", 0, 0.5, 0.7596]], "relaxed_in": "r²SCAN", "starting_structure": "a guess, made by putting other elements into a structure that a learned potential had relaxed, and scaling its cell"}, "ground_state": {"method": "r²SCAN", "program": "our DFT code", "energy_above_hull_meV_per_atom": 32, "magnetic_order": "ferromagnetic"}, "notes_on_the_results": {"notes": ["The remaining notes are on the crystal's structure and ground state.", "DFT often gives a metal weak moments that the real one lacks, so this one's may not be real."]}, "run_times": {"this_property": ["Our DFT code, r²SCAN single point with Bader charges (11 atoms, 400 k-points, spin-polarised): 91 s on 16 vCPUs (AMD EPYC)."]}}